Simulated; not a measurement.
{"material": "P6₃/mmc VP(10-10) on P2₁/c Ba₂Bi₂O₅(100)", "family": "metals on semiconductors and insulators", "design": {"substrate": "Ba2Bi2O5", "film": "VP", "fit": 1}, "method": "One abrupt interface between two stoichiometric slabs in vacuum, at 0 K, with the film strained to the substrate. Indices are on the axes of each space group's standard setting. Each crystal was relaxed beforehand in r²SCAN+rVV10 in VASP. The learned potential PET-MAD ranked its faces and endings, and with D3 chose the arrangement, and but for magnetic metals and some other magnets set the film's thinning and inner displacements and each slab's far face, which DFT holds as they are. r²SCAN+rVV10 in our DFT code (PAW, 480 eV, dipole correction) relaxed up to 6 Å on each side of the interface, and the same atoms of each slab alone, for up to three pairs of endings. The values are those of the pair with the highest work of separation less the cost of its two cuts, which is the potential's less what the bare slabs gain in DFT. Band edges are those of the unstrained bulk crystals in HSE06, plus any spin–orbit shift from r²SCAN in VASP, lined up by the atoms' potentials in each slab's middle, and followed to the interface along any field there.", "check_against_measurements": {"summary": "The barriers were compared with published measurements on 249 pairs, whatever face was measured and with a pair's two barriers related by its measured gap, and were 0.45 eV off for electrons and 0.53 for holes (root mean square), with the largest misses on wide gaps. Their differences between two substrates under one metal beat predicting none, though for electrons only narrowly without the gaps of over 5 eV, but those between two metals on one substrate didn't: they were 0.44 eV off against 0.38, though 70% of those measured at 0.2 eV or more had the right sign. The works were compared with those of 62 pairs, mostly from liquid drops on ceramics or glass and then raised by 28% (the median by which the solid metals' calculated surface energies exceed their liquids' measured surface tensions), and were 0.76 J/m² too high on average, most of all on nitrides, SiC and diamond, and their differences were worse than predicting none (1.04 against 0.54 J/m²). The dipole is unchecked. Where two metals' barriers were calculated to differ by 0.65 eV or more, the measured difference was typically a third of that, so a ranking of metals is the calculation's, and may not hold in real contacts. The 25 electron barriers that were calculated at 0.6 eV or less, with 1.5 eV or more for holes, were 0.5 eV too low on average. About a fifth of the library was added after this comparison: most of its magnets, ordered alloys and semimetals, every crystal of over 24 atoms, and those with Pr, Nd or a noble gas. Eleven electron barriers with those metals, seven of them Cr's, were then 0.77 eV off, or 0.43 without Cr on BN, which was 2.2 eV too low. Three more were stopped unfinished.", "properties": {"electron barrier": {"bar": "missed, with an error in a change of substrate of 0.63 eV, against a bar of 0.40 and 1.31 for predicting no change", "least_change_taken_as_resolved": "0.65 eV"}, "hole barrier": {"bar": "missed, with an error in a change of substrate of 0.80 eV, against a bar of 0.40 and 1.71 for predicting no change", "least_change_taken_as_resolved": "0.8 eV"}}, "failed": {"a barrier's change between two metals on one substrate": "an error of 0.44 eV, against a bar of 0.40 and 0.38 for predicting no change", "work of separation": "an error in a change of 1.04 J/m², against a bar of 0.45 and 0.54 for predicting no change"}}, "known_limit": "Against measurements of liquid metals on crystals with a gap, this method's works of separation did worse than predicting no change. They are those of ideal, clean faces, and can be many times the measured ones, above all on diamond, SiC and nitrides.", "warnings": ["Nothing tests how far the two crystals would react in time, or whether this interface could be grown. Other faces, endings or oxygen contents can give very different values."], "caution": "Some of these results are doubtful; see the notes after them.", "substrate": {"formula": "Ba2Bi2O5", "space_group": "P2_1/c", "lattice_lengths_A": [7.339, 7.543, 6.07], "face": "(100)", "cells_in_the_ending": 1, "outer_planes_before_relaxing": "O, Bi₂ at 0.9 Å, O₄ at 2.2 Å, Ba₂ at 2.6 Å (the cut goes through a plane of O₂, and leaves it partly filled, with O)", "on_the_relaxed_bare_face": "each element's outermost atom lies at a depth of 0.0 Å for O, 0.4 Å for Bi and 2.2 Å for Ba", "hse06_gap_eV": 2.73, "r2scan_rvv10_gap_without_spin_orbit_coupling_eV": 2.18, "spin_orbit_coupling_included": true, "bare_ionisation_energy_eV": 5.42, "bare_electron_affinity_eV": 2.69}, "film": {"formula": "VP", "space_group": "P6_3/mmc", "lattice_lengths_A": [3.137, 3.137, 6.195], "face": "(10-10)", "cells_in_the_ending": 1, "outer_planes_before_relaxing": "P, V₂ at 0.9 Å, P at 1.8 Å, P at 2.7 Å", "on_the_relaxed_bare_face": "each element's outermost atom lies at a depth of 0.0 Å for P and 1.1 Å for V", "note": "The lattice lengths are the unstrained crystal's, and the bare levels the strained film's.", "bare_work_function_eV": 4.92}, "fit": "5 cells of VP(10-10) on 2 of Ba₂Bi₂O₅(100), with [0001] along [001], in 91.6 Å² and 208 atoms; the film is strained by −2.0% and −3.8% in the plane and +2.6% along its normal", "values": {"electron_barrier_eV": 0.37, "hole_barrier_eV": 2.36, "work_of_separation_J_per_m2": 0.93, "shortest_distance_across_A": 1.68, "interface_dipole_eV": 1.85}, "standard_errors": {}, "definitions": {"electron_barrier_eV": "The substrate's conduction edge less the Fermi level.", "hole_barrier_eV": "The Fermi level less the substrate's valence edge.", "work_of_separation_J_per_m2": "The energy to part the interface into two relaxed slabs, with the film still strained.", "shortest_distance_across_A": "The shortest distance between an atom of the substrate and one of the film.", "interface_dipole_eV": "How far joining raises the film's levels against the substrate's, from where a common vacuum level puts them."}, "search": ["the learned potential PET-MAD, with D3's dispersion, relaxed 32 placings, and has a work of separation of 1.04 J/m² for this one", "Ba₂Bi₂O₅ ends, before relaxing and in one cell of its face, in O, Bi₂ at 0.9 Å, O₄ at 2.2 Å, Ba₂ at 2.6 Å (the cut goes through a plane of O₂, and leaves it partly filled, with O)", "VP ends, before relaxing and in one cell of its face, in P, V₂ at 0.9 Å, P at 1.8 Å, P at 2.7 Å"], "other_endings": [], "bonding": "shortest distance across 1.68 Å (V–O, the film's atom first); contacts within 1.17 times their covalent radii and 0.7 Å of both atoms' shortest: V–O 2.2 per nm² at 1.68–1.72 Å, P–Bi 2.2 per nm² at 2.77–2.91 Å, V–Bi 3.3 per nm² at 3.39–3.48 Å", "structure": {"cell_A": [[6.07, 0.0, 0.0], [0.0, 15.085, 0.0], [0.0, 0.0, 50.4]], "symbols": "O Bi Bi O O O O Ba Ba Ba Ba O O O O Bi Bi O O Bi Bi O O O O Ba Ba Ba Ba O O O O Bi Bi O O Bi Bi O O O O Ba Ba Ba Ba O O O O Bi Bi O O Bi Bi O O O O Ba Ba Ba Ba O O O O Bi Bi O O Bi Bi O O O O Ba Ba Ba Ba O O O O Bi Bi O O Bi Bi O O O O Ba Ba Ba Ba O O O O Bi Bi O P V V P P V V P P V V P P V V P P V V P P V V P P V V P P V V P P V V P P V V P P V V P P V V P P V V P P V V P P V V P P V V P P V V P P V V P P V V P P V V P P V V P P V V P P V V P P V V P P V V P", "substrate_atoms": 108, "positions_from_the_learned_potential_A": [[1.8, 14.61, 7.39], [0.98, 4.94, 7.95], [3.83, 6.72, 7.8], [3.89, 0.67, 9.21], [0.86, 3.2, 9.23], [2.83, 5.27, 9.06], [5.75, 5.82, 9.31], [1.1, 0.7, 9.58], [4.25, 3.17, 9.72], [4.25, 6.97, 11.53], [1.2, 4.37, 11.57], [2.71, 2.03, 11.99], [5.73, 1.79, 11.95], [1.42, 6.91, 11.94], [4.4, 4.45, 11.99], [4.55, 2.85, 13.3], [1.51, 0.92, 13.3], [3.37, 0.0, 14.22], [0.33, 3.77, 14.22], [2.19, 4.69, 15.14], [5.22, 6.62, 15.14], [5.34, 0.66, 16.46], [2.3, 3.11, 16.46], [4.02, 5.54, 16.48], [0.98, 5.77, 16.48], [2.5, 0.58, 16.86], [5.53, 3.19, 16.86], [5.59, 6.96, 18.79], [2.56, 4.35, 18.79], [4.07, 2.0, 19.17], [1.03, 1.77, 19.17], [2.75, 6.88, 19.19], [5.78, 4.44, 19.19], [5.9, 2.85, 20.52], [2.87, 0.92, 20.52], [4.72, 0.0, 21.43], [1.68, 3.77, 21.43], [3.54, 4.69, 22.35], [0.5, 6.62, 22.35], [0.61, 0.65, 23.7], [3.73, 3.13, 23.71], [5.36, 5.57, 23.7], [2.31, 5.73, 23.71], [3.8, 0.56, 24.02], [0.82, 3.2, 24.01], [0.73, 6.91, 25.99], [3.92, 4.35, 26.08], [5.43, 1.9, 26.62], [2.39, 1.76, 26.19], [4.05, 6.85, 26.3], [0.79, 4.4, 26.37], [1.03, 2.84, 27.69], [3.84, 0.91, 27.68], [2.73, 4.77, 28.98], [1.8, 7.07, 7.39], [0.98, 12.48, 7.95], [3.83, 14.27, 7.8], [3.89, 8.21, 9.21], [0.86, 10.75, 9.23], [2.83, 12.82, 9.06], [5.75, 13.37, 9.31], [1.1, 8.24, 9.58], [4.25, 10.71, 9.72], [4.25, 14.51, 11.53], [1.2, 11.91, 11.57], [2.71, 9.58, 11.99], [5.73, 9.33, 11.95], [1.42, 14.45, 11.94], [4.4, 11.99, 11.99], [4.55, 10.39, 13.3], [1.51, 8.47, 13.3], [3.37, 7.54, 14.22], [0.33, 11.31, 14.22], [2.19, 12.24, 15.14], [5.22, 14.16, 15.14], [5.34, 8.21, 16.46], [2.3, 10.65, 16.46], [4.02, 13.08, 16.48], [0.98, 13.32, 16.48], [2.5, 8.12, 16.86], [5.53, 10.73, 16.86], [5.59, 14.5, 18.79], [2.56, 11.9, 18.79], [4.07, 9.54, 19.17], [1.03, 9.31, 19.17], [2.75, 14.42, 19.19], [5.78, 11.98, 19.19], [5.9, 10.39, 20.52], [2.87, 8.47, 20.52], [4.72, 7.54, 21.43], [1.68, 11.31, 21.43], [3.54, 12.24, 22.35], [0.5, 14.16, 22.35], [0.64, 8.2, 23.7], [3.66, 10.68, 23.73], [5.36, 13.11, 23.7], [2.32, 13.32, 23.68], [3.78, 8.1, 24.01], [0.77, 10.75, 23.99], [0.76, 14.48, 25.98], [3.82, 11.86, 26.11], [5.28, 9.49, 26.54], [2.23, 9.23, 26.45], [4.08, 14.38, 26.42], [1.06, 11.97, 26.28], [0.89, 10.44, 27.68], [3.82, 8.37, 27.71], [3.19, 10.82, 28.8], [2.46, 12.35, 43.01], [1.03, 10.84, 41.87], [3.89, 10.84, 41.87], [5.5, 12.35, 41.1], [2.46, 10.85, 40.1], [0.92, 12.35, 39.2], [4.0, 12.35, 39.2], [5.5, 13.86, 38.25], [2.46, 12.35, 37.4], [0.94, 10.85, 36.44], [3.98, 10.85, 36.44], [5.49, 12.35, 35.48], [2.46, 10.85, 34.63], [0.96, 12.33, 33.64], [3.96, 12.37, 33.72], [5.49, 13.86, 32.79], [2.52, 12.32, 31.77], [0.83, 10.88, 31.06], [3.89, 10.9, 30.36], [5.6, 12.46, 29.77], [2.46, 0.29, 43.01], [1.03, 13.86, 41.87], [3.89, 13.86, 41.87], [5.5, 0.28, 41.1], [2.46, 13.86, 40.1], [0.92, 0.28, 39.2], [4.0, 0.29, 39.2], [5.5, 1.79, 38.25], [2.46, 0.29, 37.4], [0.94, 13.86, 36.44], [3.98, 13.86, 36.44], [5.49, 0.29, 35.48], [2.45, 13.86, 34.63], [0.96, 0.29, 33.67], [3.96, 0.29, 33.68], [5.48, 1.8, 32.78], [2.47, 0.28, 31.79], [0.89, 13.84, 31.08], [4.08, 13.87, 31.03], [5.59, 0.25, 29.89], [2.46, 3.3, 43.01], [1.03, 1.79, 41.87], [3.89, 1.79, 41.87], [5.5, 3.3, 41.1], [2.46, 1.79, 40.1], [0.92, 3.3, 39.2], [4.0, 3.3, 39.2], [5.5, 4.81, 38.25], [2.46, 3.3, 37.4], [0.94, 1.8, 36.44], [3.98, 1.8, 36.44], [5.49, 3.3, 35.48], [2.45, 1.8, 34.63], [0.95, 3.33, 33.63], [3.96, 3.3, 33.7], [5.46, 4.81, 32.68], [2.49, 3.33, 31.76], [0.86, 1.81, 31.05], [4.06, 1.76, 31.03], [5.43, 3.29, 29.88], [2.46, 6.32, 43.01], [1.03, 4.81, 41.87], [3.89, 4.81, 41.87], [5.5, 6.32, 41.1], [2.46, 4.81, 40.1], [0.92, 6.32, 39.2], [4.0, 6.32, 39.2], [5.5, 7.83, 38.25], [2.46, 6.32, 37.4], [0.94, 4.81, 36.44], [3.98, 4.81, 36.44], [5.49, 6.32, 35.48], [2.46, 4.81, 34.63], [0.95, 6.29, 33.65], [3.96, 6.32, 33.7], [5.48, 7.83, 32.8], [2.48, 6.28, 31.8], [0.85, 4.84, 30.95], [3.73, 4.86, 30.33], [5.54, 6.41, 29.73], [2.46, 9.34, 43.01], [1.03, 7.83, 41.87], [3.89, 7.83, 41.87], [5.5, 9.34, 41.1], [2.46, 7.83, 40.1], [0.92, 9.34, 39.2], [4.0, 9.34, 39.2], [5.5, 10.85, 38.25], [2.46, 9.34, 37.4], [0.94, 7.83, 36.44], [3.98, 7.83, 36.44], [5.49, 9.34, 35.48], [2.44, 7.82, 34.63], [0.95, 9.36, 33.65], [3.95, 9.32, 33.72], [5.44, 10.84, 32.74], [2.5, 9.38, 31.75], [0.88, 7.81, 31.08], [4.04, 7.79, 31.07], [5.54, 9.27, 30.01]], "relaxed_positions_A": [[1.8, 14.61, 7.39], [0.98, 4.94, 7.95], [3.83, 6.72, 7.8], [3.89, 0.67, 9.21], [0.86, 3.2, 9.23], [2.83, 5.27, 9.06], [5.75, 5.82, 9.31], [1.1, 0.7, 9.58], [4.25, 3.17, 9.72], [4.25, 6.97, 11.53], [1.2, 4.37, 11.57], [2.71, 2.03, 11.99], [5.73, 1.79, 11.95], [1.42, 6.91, 11.94], [4.4, 4.45, 11.99], [4.55, 2.85, 13.3], [1.51, 0.92, 13.3], [3.37, 0.0, 14.22], [0.33, 3.77, 14.22], [2.19, 4.69, 15.14], [5.22, 6.62, 15.14], [5.34, 0.66, 16.46], [2.3, 3.11, 16.46], [4.02, 5.54, 16.48], [0.98, 5.77, 16.48], [2.5, 0.58, 16.86], [5.53, 3.19, 16.86], [5.59, 6.96, 18.79], [2.56, 4.35, 18.79], [4.07, 2.0, 19.17], [1.03, 1.77, 19.17], [2.75, 6.88, 19.19], [5.78, 4.44, 19.19], [5.9, 2.85, 20.52], [2.87, 0.92, 20.52], [4.72, 0.0, 21.43], [1.68, 3.77, 21.43], [3.54, 4.69, 22.35], [0.5, 6.62, 22.35], [0.6, 0.65, 23.68], [3.72, 3.14, 23.69], [5.36, 5.56, 23.67], [2.31, 5.75, 23.69], [3.8, 0.58, 24.04], [0.84, 3.18, 24.04], [0.74, 6.93, 26.01], [3.92, 4.37, 26.1], [5.41, 1.92, 26.56], [2.37, 1.78, 26.12], [4.1, 6.88, 26.29], [0.77, 4.42, 26.37], [1.01, 2.84, 27.67], [3.84, 0.94, 27.67], [2.8, 4.71, 28.94], [1.8, 7.07, 7.39], [0.98, 12.48, 7.95], [3.83, 14.27, 7.8], [3.89, 8.21, 9.21], [0.86, 10.75, 9.23], [2.83, 12.82, 9.06], [5.75, 13.37, 9.31], [1.1, 8.24, 9.58], [4.25, 10.71, 9.72], [4.25, 14.51, 11.53], [1.2, 11.91, 11.57], [2.71, 9.58, 11.99], [5.73, 9.33, 11.95], [1.42, 14.45, 11.94], [4.4, 11.99, 11.99], [4.55, 10.39, 13.3], [1.51, 8.47, 13.3], [3.37, 7.54, 14.22], [0.33, 11.31, 14.22], [2.19, 12.24, 15.14], [5.22, 14.16, 15.14], [5.34, 8.21, 16.46], [2.3, 10.65, 16.46], [4.02, 13.08, 16.48], [0.98, 13.32, 16.48], [2.5, 8.12, 16.86], [5.53, 10.73, 16.86], [5.59, 14.5, 18.79], [2.56, 11.9, 18.79], [4.07, 9.54, 19.17], [1.03, 9.31, 19.17], [2.75, 14.42, 19.19], [5.78, 11.98, 19.19], [5.9, 10.39, 20.52], [2.87, 8.47, 20.52], [4.72, 7.54, 21.43], [1.68, 11.31, 21.43], [3.54, 12.24, 22.35], [0.5, 14.16, 22.35], [0.63, 8.19, 23.69], [3.66, 10.69, 23.71], [5.36, 13.1, 23.68], [2.32, 13.33, 23.65], [3.78, 8.12, 24.03], [0.77, 10.74, 24.01], [0.75, 14.5, 26.0], [3.81, 11.88, 26.12], [5.23, 9.54, 26.51], [2.22, 9.26, 26.36], [4.07, 14.4, 26.41], [1.07, 12.0, 26.25], [0.88, 10.45, 27.65], [3.79, 8.4, 27.7], [3.09, 10.78, 28.89], [2.5, 12.33, 43.04], [1.07, 10.82, 41.9], [3.93, 10.82, 41.9], [5.53, 12.32, 41.13], [2.5, 10.82, 40.13], [0.96, 12.33, 39.23], [4.03, 12.33, 39.24], [5.53, 13.84, 38.28], [2.5, 12.33, 37.43], [0.98, 10.82, 36.47], [4.02, 10.82, 36.47], [5.53, 12.33, 35.51], [2.5, 10.82, 34.64], [0.99, 12.3, 33.64], [4.0, 12.34, 33.71], [5.53, 13.83, 32.75], [2.54, 12.31, 31.78], [0.88, 10.84, 31.01], [3.9, 10.84, 30.41], [5.59, 12.43, 29.73], [2.5, 0.26, 43.04], [1.07, 13.83, 41.9], [3.93, 13.83, 41.9], [5.53, 0.26, 41.13], [2.5, 13.84, 40.13], [0.96, 0.26, 39.23], [4.03, 0.26, 39.24], [5.53, 1.77, 38.28], [2.5, 0.26, 37.43], [0.98, 13.84, 36.47], [4.02, 13.84, 36.47], [5.53, 0.26, 35.51], [2.49, 13.83, 34.65], [0.99, 0.26, 33.67], [4.0, 0.25, 33.7], [5.52, 1.77, 32.77], [2.51, 0.23, 31.8], [0.97, 13.82, 31.01], [4.09, 13.82, 30.99], [5.62, 0.23, 29.86], [2.5, 3.28, 43.04], [1.07, 1.76, 41.9], [3.93, 1.76, 41.9], [5.53, 3.27, 41.13], [2.5, 1.77, 40.13], [0.96, 3.27, 39.23], [4.03, 3.28, 39.24], [5.53, 4.78, 38.28], [2.5, 3.28, 37.43], [0.98, 1.77, 36.47], [4.02, 1.77, 36.47], [5.53, 3.28, 35.51], [2.49, 1.77, 34.65], [0.99, 3.31, 33.65], [4.0, 3.26, 33.71], [5.49, 4.78, 32.69], [2.5, 3.29, 31.78], [0.93, 1.73, 31.06], [4.06, 1.76, 31.04], [5.47, 3.25, 29.89], [2.5, 6.29, 43.04], [1.07, 4.78, 41.9], [3.93, 4.78, 41.9], [5.53, 6.29, 41.13], [2.5, 4.78, 40.13], [0.96, 6.29, 39.23], [4.03, 6.29, 39.24], [5.53, 7.8, 38.28], [2.5, 6.29, 37.43], [0.98, 4.79, 36.47], [4.02, 4.78, 36.47], [5.53, 6.29, 35.51], [2.5, 4.78, 34.65], [0.98, 6.26, 33.65], [4.0, 6.3, 33.71], [5.51, 7.79, 32.77], [2.51, 6.23, 31.81], [0.87, 4.8, 30.94], [3.74, 4.79, 30.32], [5.55, 6.36, 29.72], [2.5, 9.31, 43.04], [1.07, 7.8, 41.9], [3.93, 7.8, 41.9], [5.53, 9.31, 41.13], [2.5, 7.8, 40.13], [0.96, 9.31, 39.23], [4.03, 9.31, 39.24], [5.53, 10.82, 38.28], [2.5, 9.31, 37.43], [0.98, 7.8, 36.47], [4.02, 7.8, 36.47], [5.53, 9.31, 35.51], [2.48, 7.8, 34.65], [0.99, 9.34, 33.65], [4.0, 9.29, 33.72], [5.49, 10.82, 32.71], [2.51, 9.32, 31.77], [0.94, 7.74, 31.04], [4.05, 7.72, 31.05], [5.56, 9.22, 29.99]], "largest_force_eV_per_A": 0.018}, "notes_on_the_results": {"warnings": ["Ba₂Bi₂O₅'s bare levels, and so the dipole, are those of its partly filled plane, and may be far from a real surface's. So may the line-up, where the crystals hardly bond."]}, "run_times": ["structure search with the learned potential PET-MAD and D3 (208 atoms): 483 s on 16 vCPUs (AMD EPYC).", "r²SCAN+rVV10 potentials and edges of a bulk crystal in our DFT code (18 atoms): 12 s on 16 vCPUs (Intel Xeon).", "HSE06 band edges of a bulk crystal in our DFT code (18 atoms): 12 s on 60 vCPUs (AMD EPYC).", "r²SCAN+rVV10 relaxation of a slab in our DFT code, 3 runs (100 to 208 atoms): 172 to 3,125 s each on 16 vCPUs (AMD EPYC, Intel Xeon).", "r²SCAN+rVV10 single point of a slab in our DFT code (208 atoms): 384 s on 60 vCPUs (AMD EPYC).", "r²SCAN+rVV10 single point of a slab in our DFT code, 2 runs (100 to 108 atoms): 97 to 218 s each on 16 vCPUs (Intel Xeon)."]}